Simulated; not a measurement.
{"formula": "ScCo6Si4", "space_group": "P-6m2", "property": "magnetocrystalline anisotropy and orbital moments", "method": {"name": "r²SCAN with spin–orbit coupling, in the projected form, by second variation, summed by tetrahedra, without the spins' canting", "program": "dft", "known_error": "On 20 ferromagnetic metals in our tests, given their measured structures and orders, it had the measured easy direction for 16 and the anisotropy constant within a factor of two for 10, but another order can reverse its sign. r²SCAN has no unique form for spins that can tilt. On 60 random magnets with small cells, in the DFT code but with smearing, older PAW data and coarser k-meshes, the spin–orbit part in its multicollinear form, which we trust less, differed from the projected form's by a median of 21%, and had the other sign for 6."}, "notes": ["The anisotropy is for 0 K, and includes the dipolar energy. We haven't tested the orbital moments against measurements.", "The remaining notes are on the crystal's structure and ground state.", "r²SCAN can give a metal moments that are too large, or that the real one lacks, and can choose the wrong order."], "values": {"anisotropy_constant_MJ_per_m3": 0.014, "anisotropy_energy_meV_per_magnetic_atom": 0.0038, "easy_axis": "[120]", "hard_axis": "c", "direction_is_clear_of_the_k_point_error": true, "orbital_moments_μB": {"spins along [120]": {"Co1": 0.005, "Co2": 0.027}, "spins along a": {"Co1": 0.005, "Co2": 0.028}}}, "structure": {"cell": {"a": 6.505, "c": 3.519}, "sites": [["Sc", "1a", 0, 0, 0], ["Co", "3j", 0.5345, 0.4655, 0], ["Co", "3k", 0.2036, 0.7964, 0.5], ["Si", "1c", "1/3", "2/3", 0], ["Si", "3k", 0.8034, 0.1966, 0.5]], "relaxed_in": "r²SCAN", "starting_structure": "a guess, made by putting other elements into another crystal's structure, and relaxing or resizing it with learned potentials"}, "ground_state": {"method": "r²SCAN", "program": "dft", "energy_above_hull_meV_per_atom": 0, "magnetic_order": "ferrimagnetic"}, "notes_on_the_results": {"notes": ["In the calculated order, spins are parallel out to 2.53 Å, and opposed in all of the Co2–Co2 pairs at 3.52 Å and in 2/3 at 3.97 Å. An element's sites are numbered as they come in the structure. The real crystal's pattern can be another.", "Spin–orbit coupling is added to the collinear state by second variation. In r²SCAN the spin moments within atomic spheres are Co1 0.18 and 0.14; Co2 −0.86 to 0.82 μB.", "The easiest direction is [120]. Spins along a cost 0.0038 meV per magnetic atom more, and along c, the hardest, 0.0092. The barrier between the first two is K = 0.0141 MJ/m³, to within about 0.0040 from the k-points and how they are summed. The order has less symmetry than the crystal, and these directions are for one of its domains.", "In meV per magnetic atom, the energy along a less that along [120] is made of +0.0019 from spin–orbit coupling in second variation with smearing, +0.0021 from removing the smearing and −0.0002 from the dipolar fields between the atoms (without a sample's shape). Half the change in each element's spin–orbit energy is Sc −0.0007, Co +0.0018, Si +0.0003. That splits what two elements cause together equally between them, and would add up to the first part if second order were exact. The shares leave out what removing the smearing adds, so they are at best a rough guide to which element causes the anisotropy.", "Orbital moments are means over a site's atoms, projected on orthogonalised (Löwdin) atomic orbitals, in second variation, and positive where parallel to the atom's spin.", "The dipolar part is summed over the spin density of the run without spin–orbit coupling. It leaves out each atom's field on itself, taking an atom to be all the points that lie nearest to it. With touching spheres as the atoms, it would be −0.0004 meV per magnetic atom, in place of −0.0002.", "In its projected form, r²SCAN sees the spin density only along the direction that is being tested, so a tilt of the spins away from that direction has no exchange field. Symmetry lets the spins cant when they lie along some of these directions. The projected form leaves out the energy of that canting, which can exceed the whole anisotropy, and reverse its sign.", "The finest k-mesh has 1,536 points. The directions' energies are summed on it by tetrahedra, which have no smearing but converge more slowly with the k-mesh. The density, the spin and orbital moments and the elements' shares have a Gaussian smearing of 0.1 eV. The PAW data and the cutoff, of 561 eV, are the defaults of the DFT code."]}, "run_times": {"this_property": ["r²SCAN single point (22 atoms, 192 k-points, spin-polarised): 2.4 min on 8 vCPUs (Intel Xeon).", "NumPy and SciPy, dipolar sum over the spin density: 18 s on 8 vCPUs (Intel Xeon).", "r²SCAN single point with force-theorem magnetic anisotropy, continued from the converged state, 2 runs (22 atoms, 192 k-points, spin-polarised): 5.0 min and 23 min (1,536-point k-mesh for the non-self-consistent bands) on 8 vCPUs (Intel Xeon).", "Together these used 4.1 vCPU-hours."]}}